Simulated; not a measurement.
{"film": "amorphous Ga–Zn oxide (Ga:Zn = 2:1)", "defect": "an added N₂ molecule", "series": "N₂ molecules in amorphous Ga–Zn oxide (Ga:Zn = 2:1), from site to site", "method": "Plane-wave PAW DFT in our DFT code, at the one k-point (¼, ¼, ¼) and at the film's own fixed lattice. r²SCAN found the structures, with the middle of a smooth cutoff at 330 eV in the searches and then at 540 eV. HSE06, DD-PBE0 and HISS are single points at those structures, at 510 eV. DD-PBE0 has 1/ε∞ = 0.313 of exact exchange, by the film's calculated ε∞, and HISS is a double range-separated hybrid. An even number of electrons was relaxed without spin, and then tested for a lower magnetic state in r²SCAN, but not in the hybrids. \"HSE06, relaxed\" is no single point, but has each structure converged again in HSE06. At each charge DFT relaxed starting structures about the site. Where a first round of those gave a form of the wanted sort, with an even number of electrons, a learned potential proposed more. The lowest form of that sort was taken, which needn't be the lowest in the cell. Where hops were searched, it then settled, step by step, into any lower minimum that it reaches with its charge kept, either over less than 0.2 eV or, if that minimum is no hop away, by a way no higher than its lowest hop. The film wasn't annealed about it. Only whole, neutral N₂ was searched. The first starts lay within about 3.5 Å of the chosen O, and were followed wherever they relaxed to. No dispersion correction was added, which would lower a molecule's energy in the film. Its turning and rattling are treated as harmonic vibrations, which is crude in a wide void. A formation energy counts from the free molecule at rest. The edges are from a 2×2×2 mesh through Γ. Electrons that spread over more than a quarter of the atoms are the band's, and give no value. Atoms' charges and spins, lengths and harmonic wavenumbers are r²SCAN's, the last with all but the defect's own atoms held. A free energy adds the ideal gases, those atoms' modes and an O₂'s spin states, less the chosen O's three modes for each O of the film that those atoms include or replace, and no other change in the film's vibrations or edges. To see whether the glass itself had relaxed, each of r²SCAN's forms was undone and relaxed, which can miss a gain. A form one hop away wasn't, and may include one. It's the end of a hop that was recorded, and others may end lower. In, Ga and Zn count as bonded to O, F or N within 2.65, 2.35 and 2.5 Å, and to Cl within 0.35 more. Two anions are bonded within 2.1 Å, or 2.3 with Cl. A metal's count of O leaves out an added O₂. Its bond to O is broken or made if it passes that length by 0.15 Å on both sides. Coordinates are in Å from the middle of the defect's anions, or from the O that has most of a lone hole, as are a form's distances to the chosen site and to other forms. The film's change leaves out any atom that is added or taken out, with its bonds.", "film's_making": "The film is modelled by 8 cubic, periodic and stoichiometric cells of 168 atoms, with no surface and no hydrogen of their own. A learned potential cooled each from a melt, at 10 K/ps from 1,900 to 700 K, at no pressure. r²SCAN relaxed the cells to zero pressure, though a cube keeps a shear stress of about 1 GPa, and aged them: it put a vacancy (neutral, and +2) or a proton at each O, or a hydride beside each metal atom, relaxed, undid that and relaxed again, and kept any form that was over 0.04 eV lower with no O–O or metal–metal bond. A wider search can still find lower ones. A sputtered or ALD film isn't made so, and its structure may differ.", "known_errors": "At 30 sites of ten such defects in three compositions, r²SCAN's search was repeated with up to twice the starts and other random shakes. Of their 55 forms, 51 kept their energy within 0.05 eV. The other four differed by 0.3 to 0.5 eV (20 to 35% of r²SCAN's mean gap), two each way, so a search can miss a lower form. In cells four times as large, relaxed again in r²SCAN at the lower cutoff and with no new search, 55 formation energies moved by 0.13 eV, and 39 levels by 0.12 (root mean squares; both about 9% of that gap). Those of charged added O, of two holes and of two trapped electrons moved by up to 0.5. At the same structures, 16 r²SCAN levels differed in VASP by 0.04 eV, and 47 formation energies by 0.08 (root mean squares; 3 and 6% of that gap).", "lab_check": "No energy or level of this defect in an amorphous film was compared with a measurement, so those and their trends with composition are unchecked.", "cell": {"atoms": "Ga48 Zn24 O96", "side_Å": 12.69, "film's_density_g/cm³": 5.08}, "site": "cell 3, site 163, an O that was chosen beside its cell's widest void", "cell's_gap_eV": {"r²SCAN": 1.63, "HSE06": 2.83, "DD-PBE0": 4.18, "HISS": 3.8, "HSE06, relaxed": 2.89}, "charges": [{"charge": "0", "starting_structures": "27", "it_is": "an N₂ molecule", "bonds": ["N–N at 1.092 Å"], "its_anions": [{"atom": "N", "its_metals_(and_how_many_O_each_has)": "none", "Bader_charge_e": 0.02}, {"atom": "N", "its_metals_(and_how_many_O_each_has)": "Zn at 2.20 Å (3 O)", "Bader_charge_e": -0.1}], "from_the_chosen_site_Å": 2.89, "film's_change": {"furthest_move": "O by 0.49 Å"}, "atoms_within_3.5_Å_xyz": "N 0.32 0.14 0.42; N -0.32 -0.14 -0.42; O 0.83 2.19 -0.96; Zn -2.01 -1.05 -1.51; O 0.00 -1.42 2.41; O -2.44 -1.51 0.37; O 0.73 -2.72 -0.75; O -1.44 1.02 2.35; Zn 1.93 1.11 -2.00; O 2.51 -1.43 1.16; Ga 2.40 -1.96 -0.64; Ga -1.62 -2.12 1.93; Ga -0.05 0.31 3.28; O -2.77 1.81 0.31; O 2.86 -0.54 -1.71; Ga 1.62 2.94 0.54; Ga -1.44 2.71 1.47; Zn -3.13 0.23 1.32; O -0.82 -1.56 -2.95", "its_own_atoms'_wavenumbers_cm⁻¹": [2399, 278, 271, 217, 180, 149], "formation_energy_eV": {"r²SCAN": 0.95, "HSE06": 1.35, "DD-PBE0": 1.29, "HISS": 1.2, "HSE06, relaxed": 1.35}, "to_add_for_a_free_energy_eV": {"against": "1 bar of N₂", "100 °C": 0.62}}], "note_on_the_runs": "A run of rough relaxations has up to four, with the time of all and the steps of the longest.", "run_times": ["rough r²SCAN relaxations of a search, in our DFT code, 9 runs (168 to 170 atoms): 66 to 2,085 s each on 4 vCPUs (AMD EPYC, Intel Xeon).", "relaxations with a learned potential, and not DFT (170 atoms): 4 s on one shared H100.", "r²SCAN relaxation and single point, in our DFT code, 2 runs (168 to 170 atoms): 594 to 646 s each on 8 vCPUs (Intel Xeon).", "single points in HSE06, DD-PBE0, HISS, with the search for lower states, in our DFT code, 2 runs (168 to 170 atoms): 39 to 41 s each on one H100.", "HSE06 relaxation and single point, in our DFT code, 2 runs (168 to 170 atoms): 20 to 27 s each on one H100.", "r²SCAN force constants by finite differences, in our DFT code, 2 runs (168 to 170 atoms): 247 to 465 s each on 8 vCPUs (AMD EPYC).", "the molecule N₂ in each method, with its modes, in our DFT code (2 atoms): 212 s on 8 vCPUs (Intel Xeon).", "single points in r²SCAN, HSE06, DD-PBE0, HISS, with the search for lower states, in our DFT code (168 atoms): 125 s on one H100.", "single points in HSE06, with the search for lower states, in our DFT code (168 atoms): 35 s on one H100."]}